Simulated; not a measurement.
{"formula": "SrPd4Pt", "space_group": "Cmmm", "property": "plasma frequency and Fermi velocity", "method": {"name": "r²SCAN", "program": "The DFT code and BoltzTraP2 26.3.1", "known_error": "In our tests on 28 metals, its plasma frequencies missed the measured ones by 13% in the median and were mostly too high, most of all in the magnets Fe and FeSn, at 1.7 and 2.6 times the measured."}, "notes": ["BoltzTraP2 interpolated the bands from 2031 irreducible k-points. The sums over the Fermi surface are at 300 K, without spin–orbit coupling. The plasma frequency is Drude's, unscreened. All electrons are taken to have one mean free path λ, which isn't calculated. Correlations that make electrons heavier are left out."], "structure": {"cell": {"a": 5.431, "b": 9.327, "c": 4.395}, "sites": [["Sr", "2a", 0, 0, 0], ["Pd", "4f", 0.25, 0.25, 0.5], ["Pd", "4i", 0, 0.3359, 0], ["Pt", "2c", 0.5, 0, 0.5]], "relaxed_in": "r²SCAN", "starting_structure": "a guess, made by putting other elements into another crystal's structure, and relaxing or resizing it with learned potentials"}, "values": {"plasma_frequency_eV": 4.81, "rms_fermi_velocity_1e5_m_per_s": 4.46, "resistivity_times_mean_free_path_1e-16_ohm_m2": 10.3, "lowest_plasma_frequency_eV": 4.03, "highest_plasma_frequency_eV": 5.43, "resistivity_times_mean_free_path_along_best_axis_1e-16_ohm_m2": 7.56, "resistivity_times_mean_free_path_along_worst_axis_1e-16_ohm_m2": 14.7}, "ground_state": {"method": "r²SCAN", "program": "dft", "energy_above_hull_meV_per_atom": 1, "magnetic_order": "none"}, "notes_on_the_results": {"notes": ["The plasma frequency is 5.43 eV along c, 4.85 along b and 4.03 along a, with a root mean square of 4.81. On their own k-mesh, these sums have 0.82 states per eV and atom at the Fermi level.", "The resistivity times λ is 7.56 × 10⁻¹⁶ Ω m² along c, 11.1 along b and 14.7 along a, with a harmonic mean of 10.3."]}, "run_times": {"this_property": ["r²SCAN single point with band energies (6 atoms, 420 k-points, bands at 135 k-points): 19 s on 4 vCPUs (AMD EPYC).", "r²SCAN single point with band energies, 7 runs (6 atoms, 420 k-points): from 8 s (bands at 301 k-points) to 17 s (bands at 812 k-points) on 16 vCPUs (AMD EPYC), summing to 83 s.", "BoltzTraP2, band interpolation and Boltzmann transport, 4 runs (6 atoms, 5 bands): from 5 s (135 irreducible k-points) to 25 s (2,031 irreducible k-points) on 4 vCPUs (Intel Xeon), summing to 44 s.", "Together these used 26 vCPU-minutes."]}}